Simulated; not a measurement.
{"material": "Pm-3m Ti₃AlN(110) on F-43m CuBr(110)", "family": "metals on semiconductors and insulators", "design": {"substrate": "CuBr", "film": "Ti3AlN", "fit": 1}, "method": "One abrupt interface between two stoichiometric slabs in vacuum, at 0 K, with the film strained to the substrate. Indices are on the axes of each space group's standard setting. Each crystal was relaxed beforehand in r²SCAN+rVV10 in VASP. The learned potential PET-MAD ranked its faces and endings, and with D3 chose the arrangement, and but for magnetic metals and some other magnets set the film's thinning and inner displacements and each slab's far face, which DFT holds as they are. r²SCAN+rVV10 in our DFT code (PAW, 480 eV, dipole correction) relaxed up to 6 Å on each side of the interface, and the same atoms of each slab alone, for up to three pairs of endings. The values are those of the pair with the highest work of separation less the cost of its two cuts, which is the potential's less what the bare slabs gain in DFT. Band edges are those of the unstrained bulk crystals in HSE06, plus any spin–orbit shift from r²SCAN in VASP, lined up by the atoms' potentials in each slab's middle, and followed to the interface along any field there.", "check_against_measurements": {"summary": "The barriers were compared with published measurements on 249 pairs, whatever face was measured and with a pair's two barriers related by its measured gap, and were 0.45 eV off for electrons and 0.53 for holes (root mean square), with the largest misses on wide gaps. Their differences between two substrates under one metal beat predicting none, though for electrons only narrowly without the gaps of over 5 eV, but those between two metals on one substrate didn't: they were 0.44 eV off against 0.38, though 70% of those measured at 0.2 eV or more had the right sign. The works were compared with those of 62 pairs, mostly from liquid drops on ceramics or glass and then raised by 28% (the median by which the solid metals' calculated surface energies exceed their liquids' measured surface tensions), and were 0.76 J/m² too high on average, most of all on nitrides, SiC and diamond, and their differences were worse than predicting none (1.04 against 0.54 J/m²). The dipole is unchecked. Where two metals' barriers were calculated to differ by 0.65 eV or more, the measured difference was typically a third of that, so a ranking of metals is the calculation's, and may not hold in real contacts. The 25 electron barriers that were calculated at 0.6 eV or less, with 1.5 eV or more for holes, were 0.5 eV too low on average. About a fifth of the library was added after this comparison: most of its magnets, ordered alloys and semimetals, every crystal of over 24 atoms, and those with Pr, Nd or a noble gas. Eleven electron barriers with those metals, seven of them Cr's, were then 0.77 eV off, or 0.43 without Cr on BN, which was 2.2 eV too low. Three more were stopped unfinished.", "properties": {"electron barrier": {"bar": "missed, with an error in a change of substrate of 0.63 eV, against a bar of 0.40 and 1.31 for predicting no change", "least_change_taken_as_resolved": "0.65 eV"}, "hole barrier": {"bar": "missed, with an error in a change of substrate of 0.80 eV, against a bar of 0.40 and 1.71 for predicting no change", "least_change_taken_as_resolved": "0.8 eV"}}, "failed": {"a barrier's change between two metals on one substrate": "an error of 0.44 eV, against a bar of 0.40 and 0.38 for predicting no change", "work of separation": "an error in a change of 1.04 J/m², against a bar of 0.45 and 0.54 for predicting no change"}}, "known_limit": "Against measurements of liquid metals on crystals with a gap, this method's works of separation did worse than predicting no change. They are those of ideal, clean faces, and can be many times the measured ones, above all on diamond, SiC and nitrides. Our DFT code often warns that a k-mesh, which is shifted off Γ, lacks the crystal's symmetry. For 107 bulk crystals with that warning, the HSE06 gaps were within 0.1 eV of VASP's. Its effect on the slabs is untested.", "warnings": ["Nothing tests how far the two crystals would react in time, or whether this interface could be grown. Other faces, endings or oxygen contents can give very different values."], "caution": "Some of these results are doubtful; see the notes after them.", "substrate": {"formula": "CuBr", "space_group": "F-43m", "lattice_lengths_A": [5.624, 5.624, 5.624], "face": "(110)", "cells_in_the_ending": 1, "outer_planes_before_relaxing": "CuBr, CuBr at 2.0 Å", "on_the_relaxed_bare_face": "each element's outermost atom lies at a depth of 0.0 Å for Br and 1.3 Å for Cu", "hse06_gap_eV": 2.19, "r2scan_rvv10_gap_without_spin_orbit_coupling_eV": 0.88, "spin_orbit_coupling_included": true, "bare_ionisation_energy_eV": 5.88, "bare_electron_affinity_eV": 3.7}, "film": {"formula": "Ti3AlN", "space_group": "Pm-3m", "lattice_lengths_A": [4.11, 4.11, 4.11], "face": "(110)", "cells_in_the_ending": 1, "outer_planes_before_relaxing": "Ti₂, TiAlN at 1.5 Å, Ti₂ at 2.9 Å", "on_the_relaxed_bare_face": "each element's outermost atom lies at a depth of 0.0 Å for Ti, 1.4 Å for Al and 1.5 Å for N", "note": "The lattice lengths are the unstrained crystal's, and the bare levels the strained film's.", "bare_work_function_eV": 3.56}, "fit": "1 cell of Ti₃AlN(110) on 1 of CuBr(110), with [001] along [1-10], in 22.4 Å² and 44 atoms; the film is strained by −3.2% and −3.2% in the plane and +3.4% along its normal", "values": {"electron_barrier_eV": 0.07, "hole_barrier_eV": 2.12, "work_of_separation_J_per_m2": 2.67, "shortest_distance_across_A": 2.55, "interface_dipole_eV": -0.21}, "standard_errors": {"electron_barrier_eV": 0.2, "hole_barrier_eV": 0.2, "interface_dipole_eV": 0.2}, "definitions": {"electron_barrier_eV": "The substrate's conduction edge less the Fermi level.", "hole_barrier_eV": "The Fermi level less the substrate's valence edge.", "work_of_separation_J_per_m2": "The energy to part the interface into two relaxed slabs, with the film still strained.", "shortest_distance_across_A": "The shortest distance between an atom of the substrate and one of the film.", "interface_dipole_eV": "How far joining raises the film's levels against the substrate's, from where a common vacuum level puts them.", "standard_errors": "Rough allowances for tied endings, a field in a slab, charge in r²SCAN's bands or a semimetal's gap on the k-mesh. They aren't statistical, and leave out the method's own error."}, "search": ["the learned potential PET-MAD, with D3's dispersion, relaxed 32 placings of 3 pairs of endings, and has a work of separation of 2.69 J/m² for this one", "CuBr ends, before relaxing and in one cell of its face, in CuBr, CuBr at 2.0 Å", "Ti₃AlN ends, before relaxing and in one cell of its face, in Ti₂, TiAlN at 1.5 Å, Ti₂ at 2.9 Å"], "other_endings": ["in the same DFT with Ti₃AlN ending in Ti, TiAlN at 1.5 Å, Ti₂ at 2.9 Å (the cut goes through a plane of Ti₂, and leaves it partly filled, with Ti), which ranks 0.86 J/m² behind: electron barrier 0.61 eV, hole barrier 1.57 eV, dipole −1.27 eV and work of separation 1.85 J/m², with a bare work function of 3.04 eV for Ti₃AlN and Al–Cu nearest across (its joined cell's furthest atom, of Cu, moved 2.33 Å; less sure, for a rearranged joined cell and a rearranged bare slab)", "in the same DFT with Ti₃AlN ending in TiAlN, Ti₂ at 1.5 Å, TiAlN at 2.9 Å, which ranks 1.19 J/m² behind: electron barrier 0.80 eV, hole barrier 1.38 eV, dipole −0.96 eV and work of separation 1.51 J/m², with a bare work function of 3.54 eV for Ti₃AlN and N–Cu nearest across (its joined cell's furthest atom, of Cu, moved 2.13 Å; less sure, for a rearranged joined cell, a rearranged bare slab and the start of a reaction or of mixing)"], "bonding": "shortest distance across 2.55 Å (Ti–Br, the film's atom first); contacts within 1.17 times their covalent radii and 0.7 Å of both atoms' shortest: Ti–Br 8.9 per nm² at 2.55 Å, Ti–Cu 22.4 per nm² at 2.60–2.65 Å", "structure": {"cell_A": [[3.976, 0.0, 0.0], [0.0, 5.624, 0.0], [0.0, 0.0, 48.0]], "symbols": "Cu Br Cu Br Cu Br Cu Br Cu Br Cu Br Cu Br Cu Br Cu Br Cu Br Cu Br Cu Br Ti Al N Ti Ti Ti Al N Ti Ti Ti Al N Ti Ti Ti Al N Ti Ti", "substrate_atoms": 24, "positions_from_the_learned_potential_A": [[2.01, 3.3, 8.07], [0.02, 3.85, 6.8], [0.02, 5.02, 8.85], [2.0, 1.0, 8.95], [1.99, 2.69, 10.63], [0.01, 4.04, 11.05], [0.0, 0.0, 12.88], [1.99, 1.41, 12.88], [1.99, 2.81, 14.87], [0.0, 4.22, 14.87], [0.0, 0.0, 16.86], [1.99, 1.41, 16.86], [1.99, 2.81, 18.85], [0.0, 4.22, 18.85], [0.0, 0.0, 20.83], [1.99, 1.41, 20.83], [1.99, 2.81, 22.82], [0.0, 4.22, 22.82], [3.61, 5.41, 24.91], [1.74, 1.26, 24.72], [2.17, 3.42, 25.61], [0.16, 4.05, 26.85], [0.09, 4.1, 29.34], [2.1, 1.23, 28.44], [0.11, 1.22, 41.2], [0.11, 4.03, 40.79], [2.1, 1.22, 40.94], [2.1, 2.65, 39.54], [2.1, 5.41, 39.55], [0.11, 4.03, 37.93], [0.11, 1.22, 37.99], [2.1, 4.03, 38.01], [2.1, 5.44, 36.5], [2.1, 2.62, 36.5], [0.11, 1.21, 35.01], [0.11, 4.02, 35.0], [2.1, 1.22, 35.01], [2.1, 2.61, 33.49], [2.1, 5.42, 33.53], [0.1, 4.04, 32.01], [0.1, 1.23, 32.0], [2.09, 4.04, 32.02], [2.09, 5.46, 30.56], [2.09, 2.7, 30.51]], "relaxed_positions_A": [[2.01, 3.3, 8.07], [0.02, 3.85, 6.8], [0.02, 5.02, 8.85], [2.0, 1.0, 8.95], [1.99, 2.69, 10.63], [0.01, 4.04, 11.05], [0.0, 0.0, 12.88], [1.99, 1.41, 12.88], [1.99, 2.81, 14.87], [0.0, 4.22, 14.87], [0.0, 0.0, 16.86], [1.99, 1.41, 16.86], [1.99, 2.81, 18.85], [0.0, 4.22, 18.85], [0.0, 0.0, 20.83], [1.99, 1.41, 20.83], [1.99, 2.81, 22.82], [0.0, 4.22, 22.82], [3.63, 5.39, 24.97], [1.76, 1.25, 24.69], [2.19, 3.37, 25.72], [0.18, 4.06, 26.88], [0.1, 4.11, 29.46], [2.11, 1.23, 28.44], [0.1, 1.23, 41.23], [0.1, 4.05, 40.82], [2.09, 1.24, 40.97], [2.09, 2.66, 39.57], [2.09, 5.43, 39.58], [0.1, 4.05, 37.96], [0.1, 1.24, 38.02], [2.09, 4.05, 38.04], [2.09, 5.45, 36.53], [2.09, 2.64, 36.53], [0.1, 1.22, 35.02], [0.1, 4.04, 35.02], [2.09, 1.23, 35.02], [2.09, 2.62, 33.51], [2.09, 5.42, 33.54], [0.1, 4.05, 32.06], [0.1, 1.23, 32.03], [2.09, 4.04, 32.02], [2.09, 5.45, 30.58], [2.09, 2.71, 30.52]], "largest_force_eV_per_A": 0.029}, "notes_on_the_results": {"warnings": ["The Fermi level has reached r²SCAN's own conduction band, whose carriers hold it back, so the barriers are less sure. The edges are read just behind the relaxed atoms.", "The joined cell has rearranged, moving an atom of Cu in CuBr by 1.7 Å, and another search could end elsewhere.", "The crystals have begun to react or mix, and the values include that. These atoms have lost at least half of their shortest bonds to their own crystal, and are bonded to the other: 1 Cu of CuBr (from Br to Ti) and 1 Br of CuBr (from Cu to Ti).", "Alone, the slab of CuBr has rearranged, moving an atom of Cu by 1.2 Å. Its bare levels are that slab's, and the work is measured against it."]}, "run_times": ["structure search with the learned potential PET-MAD and D3 (44 atoms): 172 s on 16 vCPUs (AMD EPYC).", "r²SCAN+rVV10 potentials and edges of a bulk crystal in our DFT code (2 atoms): 6 s on 16 vCPUs (AMD EPYC).", "HSE06 band edges of a bulk crystal in our DFT code (2 atoms): 6 s on 16 vCPUs (AMD EPYC).", "r²SCAN+rVV10 relaxation of a slab in our DFT code, 7 runs (20 to 44 atoms): 24 to 205 s each on 16 vCPUs (AMD EPYC, Intel Xeon).", "r²SCAN+rVV10 single point of a slab in our DFT code, 7 runs (20 to 44 atoms): 12 to 113 s each on 16 vCPUs (AMD EPYC, Intel Xeon)."]}